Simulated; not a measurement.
{"formula": "Be2B24C", "space_group": "C222", "property": "orbital make-up of the electronic states", "method": {"name": "r²SCAN, with Löwdin's projections of the states", "program": "our DFT code", "known_error": "In our tests on 61 crystals, our DFT code and VASP agreed within 0.05 eV on a centre and 1 point on a share nine times in ten, but another choice of orbitals often changes a share by 10 to 60% of itself, and typically moves a centre by 0.1 eV, or by 0.3 for an early metal's d and 0.7 for a metal's p."}, "notes": ["Our DFT code projects the states on free atoms' orbitals, made orthogonal by Löwdin's method, and our own script averages over energy, so counts and shares are approximate.", "A shell's centre is the mean energy of the middle 80% of its filled states, over all its element's atoms, and its marks are the means around their 10% and 90% points. Its count includes its share of the bonds, so a formally empty shell has one too.", "Energies are from the valence-band top, and states are counted down to −17 eV. A shell may have gaps between its marks, so its centre is a mean and needn't be a level. Weight in a distant band can pull a mark far out, and the centre too.", "The shares of the highest filled and the lowest empty state are means over any states that are degenerate with them. Those within 0.3 eV can differ, since a flatter band nearby can outweigh that state.", "The rest of the states lies in shells that aren't named, such as most elements' outer s, or in no orbital, as between the atoms.", "The remaining notes are on the crystal's structure and ground state.", "The gap in r²SCAN is typically 20 to 30% too narrow, by our tests."], "values": {"filled_shells": {"B 2p": {"electrons_per_atom": 2.4, "centre_eV": -4.81, "lower_mark_eV": null, "upper_mark_eV": -1.1}, "C 2p": {"electrons_per_atom": 3.4, "centre_eV": -4.12, "lower_mark_eV": -8.7, "upper_mark_eV": -1.0}}, "shares_within_0.3_eV_of_the_valence_band_top_percent": {"B 2p": 86, "C 2p": 6, "the rest": 7}, "shares_within_0.3_eV_of_the_conduction_band_bottom_percent": {"B 2p": 67, "C 2p": 1, "the rest": 32}, "shares_of_the_highest_filled_state_percent": {"B 2p": 94, "C 2p": 1, "the rest": 6}, "shares_of_the_lowest_empty_state_percent": {"B 2p": 63, "the rest": 37}}, "structure": {"cell": {"a": 12.26, "b": 12.416, "c": 5.053}, "sites": [["Be", "2a", 0, 0, 0], ["Be", "2c", 0.5, 0, 0.5], ["Be", "4k", 0.25, 0.25, 0.645], ["B", "8l", 0.0053, 0.252, 0.3341], ["B", "8l", 0.0443, 0.1362, 0.1506], ["B", "8l", 0.044, 0.3696, 0.1561], ["B", "8l", 0.0959, 0.1817, 0.8363], ["B", "8l", 0.0957, 0.3251, 0.8392], ["B", "8l", 0.1279, 0.0439, 0.3443], ["B", "8l", 0.1293, 0.2519, 0.1293], ["B", "8l", 0.135, 0.4555, 0.3484], ["B", "8l", 0.1731, 0.0927, 0.6626], ["B", "8l", 0.1802, 0.4075, 0.6658], ["B", "8l", 0.2477, 0.0054, 0.1647], ["B", "8l", 0.2478, 0.1258, 0.375], ["C", "4k", 0.25, 0.25, 0.2649]], "relaxed_in": "r²SCAN", "starting_structure": "a guess, made by putting other elements into another crystal's structure, and relaxing or resizing it with learned potentials"}, "ground_state": {"method": "r²SCAN", "program": "our DFT code", "energy_above_hull_meV_per_atom": 0, "magnetic_order": "none"}, "notes_on_the_results": {"notes": ["Part of B 2p lies far down, among the s bands, which pull its lower mark down to −11.4 eV, so that isn't given as a value.", "The remaining notes are on the crystal's structure and ground state.", "The crystal's relaxation began in space group C2 with 54 atoms in the primitive cell, and ended within 0.03 Å of the higher symmetry of space group C222."]}, "run_times": {"this_property": ["Our DFT code, r²SCAN single point with density of states (54 atoms, 45 k-points, 539-point k-mesh for the density of states): 4.0 min on 16 vCPUs (Intel Xeon)."]}}